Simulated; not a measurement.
{"formula": "La6RuBr10", "space_group": "P-1", "property": "effective masses", "method": {"name": "r²SCAN+rVV10 without spin–orbit coupling or phonons, as the bare bands' conductivity masses, averaged over each edge's carriers at 300 K", "program": "The DFT code and BoltzTraP2 26.3.1"}, "notes": ["A carrier's mass is the harmonic mean over directions.", "The distance to the next band is the least at one k-point, among the states within 0.1 eV of the edge.", "Coordinates of k are in the reciprocal axes of the conventional cell."], "caution": "Some of these results are doubtful; see the notes after them.", "values": {"electron_mass_mₑ": 6.4, "electron_masses_by_direction_mₑ": {"at 12° from b": 4.0, "at 2° from a": 6.3, "at 6° from the normal to the ab plane": 16}, "electron_density_of_states_mass_mₑ": 6.7, "effective_density_of_conduction_states_at_300_K_per_cm3": 4.4e+20, "conduction_bottom_at": "near k = (0.09, 0.02, 0.07)", "distance_to_the_next_conduction_band_eV": 0.27, "hole_mass_mₑ": 2.0, "hole_masses_by_direction_mₑ": {"at 18° from [111]": 1.2, "at 11° from [1−10]": 2.0, "at 20° from c": 6.4}, "hole_density_of_states_mass_mₑ": 2.7, "effective_density_of_valence_states_at_300_K_per_cm3": 1.1e+20, "valence_top_at": "zone-boundary point k = (0.5, 0, −0.5)", "distance_to_the_next_valence_band_eV": 0.11}, "structure": {"cell": {"a": 7.866, "b": 9.136, "c": 9.917, "alpha": 118.95, "beta": 106.77, "gamma": 98.75}, "sites": [["La", "2i", 0.0009, 0.8427, 0.6513], ["La", "2i", 0.1166, 0.7672, 0.0383], ["La", "2i", 0.3989, 0.2534, 0.1766], ["Ru", "1a", 0, 0, 0], ["Br", "2i", 0.1306, 0.8767, 0.3849], ["Br", "2i", 0.1556, 0.5747, 0.7032], ["Br", "2i", 0.2694, 0.4648, 0.0431], ["Br", "2i", 0.4312, 0.3146, 0.5129], ["Br", "2i", 0.4473, 0.0483, 0.8307]], "relaxed_in": "r²SCAN+rVV10", "starting_structure": "a guess, made by putting other elements into another crystal's structure, and relaxing or resizing it with learned potentials"}, "ground_state": {"method": "r²SCAN+rVV10", "program": "dft", "energy_above_hull_meV_per_atom": 5, "magnetic_order": "none"}, "notes_on_the_results": {"notes": ["HSE06 puts the conduction bottom at Γ, so the electrons' masses may differ from these.", "The gap of these bands, 0.35 eV, is well under HSE06's with spin–orbit coupling, 0.74, but HSE06 can overstate the gaps of such compounds, so either may be the nearer.", "The remaining notes are on the crystal's structure and ground state.", "The crystal's relaxation moved far from the starting structure.", "In r²SCAN+rVV10, a gap as narrow as this crystal's is often half the real one, or less."], "on_the_method": {"known_error": "We have no test on bands as narrow as its electrons', whose masses depend strongly on the functional, and whose real carriers often hop as small polarons."}}, "run_times": {"this_property": ["r²SCAN+rVV10 single point with band energies, 6 runs (17 atoms, 48 k-points): from 16 s (bands at 2 k-points) to 79 s (bands at 320 k-points) on 16 vCPUs (Intel Xeon), summing to 5.5 min.", "BoltzTraP2, band interpolation and Boltzmann transport (17 atoms, 5 bands, 536 irreducible k-points): 5 s on 4 vCPUs (Intel Xeon).", "Together these used 89 vCPU-minutes."]}}